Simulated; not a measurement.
{"series": "Ordered monolayers: R = undecyl; bare α-Al₂O₃(0001); 5.11 molecules per nm²", "what_changes": "the head", "about": "These values are gathered from the members' own records, and the series may have further members that aren't given here. A pair of members is compared in the methods that have both. The methods disagree on it if two put it in opposite orders, each by more than any stated margin, and it's otherwise too close to tell if one is within that margin. Signs are counted likewise. A percentage is null where the mean size is within the margin. Agreement between methods doesn't show that they're right.", "quantities": [{"quantity": "the energy of the equation, per molecule, in eV", "methods_and_checks": ["Plane-wave PAW DFT in VASP 6.6.1, at 0 K with no vibrations. rev-vdW-DF2 relaxed the structures, and r²SCAN+rVV10, optB88-vdW and BEEF-vdW are single points on those. These calculations missed our marks against measured monolayers, as their changes of work function are off by 69 to 87%, mostly too negative, and their energies are unchecked. A second, harder search of 55 random layers found a packing over 0.1 eV lower for 3 of them, by up to 0.3 eV (16%). It moved their changes of work function, which depend strongly on the packing, by about 0.14 eV (12%) on average, and by up to 1.6 eV."], "members": [{"member": "R–COOH → RCOO* + H*", "rev-vdW-DF2": -2.97, "r²SCAN+rVV10": -3.12, "optB88-vdW": -3.49, "BEEF-vdW": -2.48}, {"member": "R–PO(OH)₂ → RPO₃H* + H*", "note": "Protons moved as it relaxed. In each cell the molecules have given 2 to the face, where by the equation they give 1. The values are of the relaxed structure. One of the face's Al has moved by 1.9 Å under the layer, and the values include that change of the face.", "rev-vdW-DF2": -4.2, "r²SCAN+rVV10": -4.55, "optB88-vdW": -4.77, "BEEF-vdW": -3.34}, {"member": "R–SH → RS* + H*", "rev-vdW-DF2": -2.22, "r²SCAN+rVV10": -2.26, "optB88-vdW": -2.66, "BEEF-vdW": -1.85}], "agreement": {"margin": 0.1, "all methods": {"on_each_member's_sign": {"agree": 3, "disagree": 0}, "on_each_pair's_order": {"agree": 3, "disagree": 0}}, "r²SCAN+rVV10 against rev-vdW-DF2": {"on_each_member's_sign": {"agree": 3, "disagree": 0}, "on_each_pair's_order": {"agree": 3, "disagree": 0}, "mean_difference": -0.18, "mean_absolute_difference_as_percent_of_the_mean_size": 5.8, "mean_absolute_difference_in_changes_between_members_as_percent_of_their_mean_size": 15.7}, "optB88-vdW against rev-vdW-DF2": {"on_each_member's_sign": {"agree": 3, "disagree": 0}, "on_each_pair's_order": {"agree": 3, "disagree": 0}, "mean_difference": -0.51, "mean_absolute_difference_as_percent_of_the_mean_size": 16.3, "mean_absolute_difference_in_changes_between_members_as_percent_of_their_mean_size": 6.6}, "BEEF-vdW against rev-vdW-DF2": {"on_each_member's_sign": {"agree": 3, "disagree": 0}, "on_each_pair's_order": {"agree": 3, "disagree": 0}, "mean_difference": 0.573, "mean_absolute_difference_as_percent_of_the_mean_size": 18.3, "mean_absolute_difference_in_changes_between_members_as_percent_of_their_mean_size": 24.7}}}, {"quantity": "the change of work function, in eV", "methods_and_checks": ["Plane-wave PAW DFT in VASP 6.6.1, at 0 K with no vibrations. rev-vdW-DF2 relaxed the structures, and r²SCAN+rVV10, optB88-vdW and BEEF-vdW are single points on those. These calculations missed our marks against measured monolayers, as their changes of work function are off by 69 to 87%, mostly too negative, and their energies are unchecked. A second, harder search of 55 random layers found a packing over 0.1 eV lower for 3 of them, by up to 0.3 eV (16%). It moved their changes of work function, which depend strongly on the packing, by about 0.14 eV (12%) on average, and by up to 1.6 eV."], "members": [{"member": "R–COOH → RCOO* + H*", "rev-vdW-DF2": -0.39, "r²SCAN+rVV10": -0.32, "optB88-vdW": -0.38, "BEEF-vdW": -0.26}, {"member": "R–PO(OH)₂ → RPO₃H* + H*", "note": "Protons moved as it relaxed. In each cell the molecules have given 2 to the face, where by the equation they give 1. The values are of the relaxed structure. One of the face's Al has moved by 1.9 Å under the layer, and the values include that change of the face.", "rev-vdW-DF2": -0.14, "r²SCAN+rVV10": 0.0, "optB88-vdW": -0.13, "BEEF-vdW": 0.01}, {"member": "R–SH → RS* + H*", "rev-vdW-DF2": 0.5, "r²SCAN+rVV10": 0.64, "optB88-vdW": 0.53, "BEEF-vdW": 0.63}], "agreement": {"margin": 0.3, "all methods": {"on_each_member's_sign": {"agree": 1, "disagree": 0, "too_close_to_tell": 2}, "on_each_pair's_order": {"agree": 2, "disagree": 0, "too_close_to_tell": 1}}, "r²SCAN+rVV10 against rev-vdW-DF2": {"on_each_member's_sign": {"agree": 2, "disagree": 0, "too_close_to_tell": 1}, "on_each_pair's_order": {"agree": 2, "disagree": 0, "too_close_to_tell": 1}, "mean_difference": 0.117, "mean_absolute_difference_as_percent_of_the_mean_size": 34.0, "mean_absolute_difference_in_changes_between_members_as_percent_of_their_mean_size": 7.9}, "optB88-vdW against rev-vdW-DF2": {"on_each_member's_sign": {"agree": 2, "disagree": 0, "too_close_to_tell": 1}, "on_each_pair's_order": {"agree": 2, "disagree": 0, "too_close_to_tell": 1}, "mean_difference": 0.0167, "mean_absolute_difference_as_percent_of_the_mean_size": 4.9, "mean_absolute_difference_in_changes_between_members_as_percent_of_their_mean_size": 2.2}, "BEEF-vdW against rev-vdW-DF2": {"on_each_member's_sign": {"agree": 1, "disagree": 0, "too_close_to_tell": 2}, "on_each_pair's_order": {"agree": 2, "disagree": 0, "too_close_to_tell": 1}, "mean_difference": 0.137, "mean_absolute_difference_as_percent_of_the_mean_size": 39.8, "mean_absolute_difference_in_changes_between_members_as_percent_of_their_mean_size": 2.2}}}]}